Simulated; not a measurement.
{"series": "Adsorption of the hydrides of Si, P, S and Cl on bare α-Al₂O₃(0001)", "what_changes": "the element", "about": "These values are gathered from the members' own records, and the series may have further members that aren't given here. A pair of members is compared in the methods that have both. The methods disagree on it if two put it in opposite orders, each by more than any stated margin, and it's otherwise too close to tell if one is within that margin. Signs are counted likewise. A percentage is null where the mean size is within the margin. Agreement between methods doesn't show that they're right.", "quantities": [{"quantity": "adsorption energy, in eV", "methods_and_checks": ["Plane-wave PAW DFT, with one adsorbate in a periodic slab's cell. A learned potential proposed the poses, r²SCAN+rVV10 relaxed the best, and the other functionals took its lowest structure, which they relaxed again on metals and left as it was elsewhere, so another form may be lower in them. Each value is for the lowest structure found in which the adsorbate stays whole, counted from the clean slab and the free adsorbate, and is negative for binding. A member that reacted in every start, or in effect in its lowest structure, is missing. Reactions weren't searched for and no barrier was calculated, so a member with no remark on a lower product may be only metastable too. Members can also differ in their cell, as each one's coverage shows, and unlike surfaces in their slab's thickness and in how fully they're ended."], "members": [{"member": "SiH4", "note": "0.7 per nm²; H partly bonded to the surface's Al at 1.88 Å; the search also met a lower product of a reaction, at -1.11 eV in r²SCAN+rVV10; its class is unchecked against measurements", "r²SCAN+rVV10": -0.54, "rev-vdW-DF2": -0.48, "RPBE-D3": -0.49, "HSE06-D3": -0.64, "ωB97M-V": -0.53}, {"member": "PH3", "note": "0.7 per nm²; P bonded to the surface's Al at 2.47 Å; its class is unchecked against measurements", "r²SCAN+rVV10": -0.96, "rev-vdW-DF2": -0.87, "RPBE-D3": -0.86, "HSE06-D3": -1.07, "ωB97M-V": -0.89}, {"member": "H2S", "note": "0.7 per nm²; S bonded to the surface's Al at 2.44 Å, hydrogen-bonded; the search also met a lower product of a reaction, at -1.61 eV in r²SCAN+rVV10; its class is unchecked against measurements", "r²SCAN+rVV10": -1.02, "rev-vdW-DF2": -0.93, "RPBE-D3": -0.93, "HSE06-D3": -1.08, "ωB97M-V": -0.93}], "agreement": {"margin": 0.05, "all methods": {"on_each_member's_sign": {"agree": 3, "disagree": 0}, "on_each_pair's_order": {"agree": 2, "disagree": 0, "too_close_to_tell": 1}}, "rev-vdW-DF2 against r²SCAN+rVV10": {"on_each_member's_sign": {"agree": 3, "disagree": 0}, "on_each_pair's_order": {"agree": 3, "disagree": 0}, "mean_difference": 0.08, "mean_absolute_difference_as_percent_of_the_mean_size": 9.5, "mean_absolute_difference_in_changes_between_members_as_percent_of_their_mean_size": 6.2}, "RPBE-D3 against r²SCAN+rVV10": {"on_each_member's_sign": {"agree": 3, "disagree": 0}, "on_each_pair's_order": {"agree": 3, "disagree": 0}, "mean_difference": 0.08, "mean_absolute_difference_as_percent_of_the_mean_size": 9.5, "mean_absolute_difference_in_changes_between_members_as_percent_of_their_mean_size": 10.4}, "HSE06-D3 against r²SCAN+rVV10": {"on_each_member's_sign": {"agree": 3, "disagree": 0}, "on_each_pair's_order": {"agree": 2, "disagree": 0, "too_close_to_tell": 1}, "mean_difference": -0.09, "mean_absolute_difference_as_percent_of_the_mean_size": 10.7, "mean_absolute_difference_in_changes_between_members_as_percent_of_their_mean_size": 10.4}, "ωB97M-V against r²SCAN+rVV10": {"on_each_member's_sign": {"agree": 3, "disagree": 0}, "on_each_pair's_order": {"agree": 2, "disagree": 0, "too_close_to_tell": 1}, "mean_difference": 0.0567, "mean_absolute_difference_as_percent_of_the_mean_size": 6.7, "mean_absolute_difference_in_changes_between_members_as_percent_of_their_mean_size": 16.7}}}]}